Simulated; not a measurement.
{"series": "Adsorption of butyl compounds, BuX, on hydroxylated monoclinic HfO₂(-111), with 2.3 terminal OH and 2.3 bridging OH per nm²", "what_changes": "the head group X", "about": "These values are gathered from the members' own records, and the series may have further members that aren't given here. A pair of members is compared in the methods that have both. The methods disagree on it if two put it in opposite orders, each by more than any stated margin, and it's otherwise too close to tell if one is within that margin. Signs are counted likewise. A percentage is null where the mean size is within the margin. Agreement between methods doesn't show that they're right.", "quantities": [{"quantity": "adsorption energy, in eV", "methods_and_checks": ["Plane-wave PAW DFT, with one adsorbate in a periodic slab's cell. A learned potential proposed the poses, r²SCAN+rVV10 relaxed the best, and the other functionals took its lowest structure, which they relaxed again on metals and left as it was elsewhere, so another form may be lower in them. Each value is for the lowest structure found in which the adsorbate stays whole, counted from the clean slab and the free adsorbate, and is negative for binding. A member that reacted in every start, or in effect in its lowest structure, is missing. Reactions weren't searched for and no barrier was calculated, so a member with no remark on a lower product may be only metastable too. Members can also differ in their cell, as each one's coverage shows, and unlike surfaces in their slab's thickness and in how fully they're ended."], "members": [{"member": "BuNH2", "note": "0.8 per nm²; N bonded to the surface's Hf at 2.37 Å, hydrogen-bonded; its class is unchecked against measurements", "r²SCAN+rVV10": -1.76, "rev-vdW-DF2": -1.53, "RPBE-D3": -1.55, "HSE06-D3": -1.78, "ωB97M-V": -1.83}, {"member": "BuOH", "note": "0.8 per nm²; O bonded to the surface's Hf at 2.26 Å, hydrogen-bonded; its class is unchecked against measurements", "r²SCAN+rVV10": -1.62, "rev-vdW-DF2": -1.38, "RPBE-D3": -1.29, "HSE06-D3": -1.58, "ωB97M-V": -1.66}, {"member": "BuSH", "note": "0.8 per nm²; S bonded to the surface's Hf at 2.85 Å, hydrogen-bonded; its class is unchecked against measurements", "r²SCAN+rVV10": -1.26, "rev-vdW-DF2": -1.06, "RPBE-D3": -1.09, "HSE06-D3": -1.35, "ωB97M-V": -1.27}, {"member": "BuPO3H2", "note": "0.8 per nm²; O bonded to the surface's Hf at 2.11 Å, hydrogen-bonded; the search also met a lower product of a reaction, at -3.58 eV in r²SCAN+rVV10; its class is unchecked against measurements", "r²SCAN+rVV10": -2.67, "rev-vdW-DF2": -2.35, "RPBE-D3": -2.25, "HSE06-D3": -2.78, "ωB97M-V": -2.66}], "agreement": {"margin": 0.05, "all methods": {"on_each_member's_sign": {"agree": 4, "disagree": 0}, "on_each_pair's_order": {"agree": 6, "disagree": 0}}, "rev-vdW-DF2 against r²SCAN+rVV10": {"on_each_member's_sign": {"agree": 4, "disagree": 0}, "on_each_pair's_order": {"agree": 6, "disagree": 0}, "mean_difference": 0.247, "mean_absolute_difference_as_percent_of_the_mean_size": 13.5, "mean_absolute_difference_in_changes_between_members_as_percent_of_their_mean_size": 8.5}, "RPBE-D3 against r²SCAN+rVV10": {"on_each_member's_sign": {"agree": 4, "disagree": 0}, "on_each_pair's_order": {"agree": 6, "disagree": 0}, "mean_difference": 0.282, "mean_absolute_difference_as_percent_of_the_mean_size": 15.5, "mean_absolute_difference_in_changes_between_members_as_percent_of_their_mean_size": 19.9}, "HSE06-D3 against r²SCAN+rVV10": {"on_each_member's_sign": {"agree": 4, "disagree": 0}, "on_each_pair's_order": {"agree": 6, "disagree": 0}, "mean_difference": -0.045, "mean_absolute_difference_as_percent_of_the_mean_size": 3.6, "mean_absolute_difference_in_changes_between_members_as_percent_of_their_mean_size": 11.9}, "ωB97M-V against r²SCAN+rVV10": {"on_each_member's_sign": {"agree": 4, "disagree": 0}, "on_each_pair's_order": {"agree": 6, "disagree": 0}, "mean_difference": -0.0275, "mean_absolute_difference_as_percent_of_the_mean_size": 1.8, "mean_absolute_difference_in_changes_between_members_as_percent_of_their_mean_size": 6.2}}}]}